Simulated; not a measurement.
{"series": "Adsorption of EtSH on the Cl-ended (100) faces of Si and Ge", "what_changes": "the share of Ge", "about": "These values are gathered from the members' own records, and the series may have further members that aren't given here. A pair of members is compared in the methods that have both. The methods disagree on it if two put it in opposite orders, each by more than any stated margin, and it's otherwise too close to tell if one is within that margin. Signs are counted likewise. A percentage is null where the mean size is within the margin. Agreement between methods doesn't show that they're right.", "quantities": [{"quantity": "adsorption energy, in eV", "methods_and_checks": ["Plane-wave PAW DFT, with one adsorbate in a periodic slab's cell. A learned potential proposed the poses, r²SCAN+rVV10 relaxed the best, and the other functionals took its lowest structure, which they relaxed again on metals and left as it was elsewhere, so another form may be lower in them. Each value is for the lowest structure found in which the adsorbate stays whole, counted from the clean slab and the free adsorbate, and is negative for binding. A member that reacted in every start, or in effect in its lowest structure, is missing. Reactions weren't searched for and no barrier was calculated, so a member with no remark on a lower product may be only metastable too. Members can also differ in their cell, as each one's coverage shows, and unlike surfaces in their slab's thickness and in how fully they're ended."], "members": [{"member": "Si(100)-(2×1), with one Cl on each dimer atom", "note": "0.8 per nm²; no bond to the surface; its class is unchecked against measurements", "r²SCAN+rVV10": -0.27, "rev-vdW-DF2": -0.24, "RPBE-D3": -0.25, "HSE06-D3": -0.29, "ωB97M-V": -0.28}, {"member": "Si₀.₅Ge₀.₅(100)-(2×1), with one Cl on each dimer atom", "note": "0.8 per nm²; no bond to the surface; its class is unchecked against measurements", "r²SCAN+rVV10": -0.25, "rev-vdW-DF2": -0.22, "RPBE-D3": -0.23, "HSE06-D3": -0.27, "ωB97M-V": -0.27}, {"member": "Ge(100)-(2×1), with one Cl on each dimer atom", "note": "0.8 per nm²; no bond to the surface; its class is unchecked against measurements", "r²SCAN+rVV10": -0.27, "rev-vdW-DF2": -0.25, "RPBE-D3": -0.25, "HSE06-D3": -0.29, "ωB97M-V": -0.28}], "agreement": {"margin": 0.05, "all methods": {"on_each_member's_sign": {"agree": 3, "disagree": 0}, "on_each_pair's_order": {"agree": 0, "disagree": 0, "too_close_to_tell": 3}}, "rev-vdW-DF2 against r²SCAN+rVV10": {"on_each_member's_sign": {"agree": 3, "disagree": 0}, "on_each_pair's_order": {"agree": 0, "disagree": 0, "too_close_to_tell": 3}, "mean_difference": 0.0267, "mean_absolute_difference_as_percent_of_the_mean_size": 10.1, "mean_absolute_difference_in_changes_between_members_as_percent_of_their_mean_size": null}, "RPBE-D3 against r²SCAN+rVV10": {"on_each_member's_sign": {"agree": 3, "disagree": 0}, "on_each_pair's_order": {"agree": 0, "disagree": 0, "too_close_to_tell": 3}, "mean_difference": 0.02, "mean_absolute_difference_as_percent_of_the_mean_size": 7.6, "mean_absolute_difference_in_changes_between_members_as_percent_of_their_mean_size": null}, "HSE06-D3 against r²SCAN+rVV10": {"on_each_member's_sign": {"agree": 3, "disagree": 0}, "on_each_pair's_order": {"agree": 0, "disagree": 0, "too_close_to_tell": 3}, "mean_difference": -0.02, "mean_absolute_difference_as_percent_of_the_mean_size": 7.6, "mean_absolute_difference_in_changes_between_members_as_percent_of_their_mean_size": null}, "ωB97M-V against r²SCAN+rVV10": {"on_each_member's_sign": {"agree": 3, "disagree": 0}, "on_each_pair's_order": {"agree": 0, "disagree": 0, "too_close_to_tell": 3}, "mean_difference": -0.0133, "mean_absolute_difference_as_percent_of_the_mean_size": 5.1, "mean_absolute_difference_in_changes_between_members_as_percent_of_their_mean_size": null}}}]}